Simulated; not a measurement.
{"property": "local vibrational modes of a defect", "host": "monoclinic ZrO₂", "formula": "ZrO2", "defect": "an interstitial H", "symbol": "H_i", "charge": "-1", "space_group_of_the_host": "P2_1/c", "series": ["Local modes of an interstitial atom in monoclinic ZrO₂", "Local modes of H_i in monoclinic ZrO₂, by charge", "Local modes of H_i(-1) across hosts"], "method": "Every value is calculated by DFT, and not measured, in the plane-wave PAW program VASP 6.6.1, and is in the meta-GGA r²SCAN unless it's under another method's name. The cell has 72 sites, on the lattice of r²SCAN in our DFT code, with one mean-value k-point, a cutoff of 500 eV and the PAW files H_GW, O_GW_new and Zr_sv_GW. Its charge has a uniform background, and its forces no correction for that. Each run began with a rough one in PBEsol, from neutral atoms, whose mismatch in charge can set off a BRMIX warning there. The form and spin that it starts from were the lowest at this charge in HSE06, in a search of many sites, shapes and spins in our DFT code, on an earlier build, in which this charge is stable for some Fermi levels. That leaves out states whose carrier spreads into the host's bands. Such a search misses a lower form in about 4% of cases. r²SCAN relaxed that start, and moved the light atom (H#1) by ±0.02 Å along three axes. The other force constants began as the perfect supercell's in r²SCAN, with guessed springs for new bonds. Those that a local mode needs were then calculated, by further moves along it, until at least 95% of it lay along calculated moves. That analysis is by our own code. To compare methods, the screened hybrid HSE06 and the GGAs PBEsol and RPBE were each set to relax the defect in that cell, and to move it there along the highest of those modes, up to three (only the highest of a degenerate set), allowing for a small change in their shape. All keep that one lattice. Each method's own would change its values. There is no dispersion term, spin–orbit coupling, temperature or zero-point expansion of the lattice.", "lab_check": "For modes of H, r²SCAN passed a check against 43 measured lines, mostly stretches, in Si, Ge, III–V and II–VI compounds and oxides. Taking the anharmonic fundamental where one is given, it was 3.3% off on average and 12% at worst, and its changes between defects in one host were 15% off, with the right sign in all 61 that were over 3%. Ten of those stretches have only a harmonic value, which was 5% too high on average. With the same anharmonic shifts, HSE06 was about 4% off (mostly too high), PBEsol 6% (mostly too low) and RPBE 3%. Over both H and heavier atoms, 45 isotope shifts were 4.6% off. Most of the measured lines were read in abstracts, reviews and tables, and no mode in a gap of the host's bands was among them.", "known_error": "In 95 defects in oxides, nitrides and other crystals with wide gaps, a cell of about twice this size changed local modes by 0.5% on average and 2.6% at most, but for one that relaxed otherwise. A 2×2×2 k-mesh changed those of about 120 defects by 0.2% on average and 3% at most. Harder PAW files at 950 eV changed 115 defects' modes by 0.5% on average and 7% at most. Moving every atom changed three defects' by at most 0.2%. A mode near a band's edge can count as local in one cell and not in another, and one can be missed if it's weakly localised, above all in a gap, or if it lies mostly on a displaced neighbour. Under 1,000 cm⁻¹ HSE06's values, which come from its forces, are now and then rough. ", "definitions": "A local mode here lies outside the perfect crystal's phonon bands (over 1% above their top, or in a gap and 2.5% clear of them), and has at least 30% of its kinetic energy on the light atoms and their neighbours. The defect's other atoms may have modes of their own, which are given apart, and only where they were calculated and lie over 2% above the bands. The point group is that of the atoms within about 3 Å of the defect, to 0.05 Å. Modes that it makes degenerate are given as one, at their mean, since the cell's shape and its k-points can split them, and can lower the point group too. Wavenumbers are harmonic unless they're called anharmonic, and are for each element's commonest isotope. Whether a mode shows in infrared absorption or Raman scattering isn't calculated. A light atom's force constants and own wavenumbers are with every other atom held, along its three principal axes, and aren't lines of a spectrum. Its quartiles are those of the wavenumbers among which its kinetic energy along that axis is shared once all atoms move. Inside the host's bands these are rough, since they rest mostly on the perfect crystal's force constants, and are no sharp lines. A small v is a vacancy.", "notes": ["PBEsol has no values, as by our test it relaxed to another structure, or put the unpaired electrons elsewhere."], "structure_in_r²SCAN": {"shape": "One H lies between the sites, with 2 Zr at 2.00 to 2.01 Å and 4 O at 2.17 to 2.25 Å.", "point_group": "C1", "atoms_Å": {"H#1": "0.000 0.000 0.000", "Zr#2": "-0.503 -0.099 1.938", "Zr#3": "-0.041 1.942 -0.508", "O#4": "1.339 0.783 -1.517", "O#5": "-1.869 1.017 0.443", "O#6": "-1.256 -1.677 0.658", "O#7": "0.609 1.593 1.472", "Zr#8": "-2.272 -0.529 -0.978"}, "largest_force_left_eV/Å": 0.005}, "electrons_in_r²SCAN": {"net_spin_μB": 0, "least_gap_within_one_spin_at_the_k_point_eV": 3.38, "energies_of_other_net_spins_above_it_unrelaxed_eV": {"2 μB": 3.65}}, "top_of_the_host's_phonon_bands_in_r²SCAN": "806 cm⁻¹, from the force constants of a perfect cell of 144 sites. Those lack the long-range field of the longest longitudinal optical waves, which may lie higher, or in a gap. Without that field a gap among the optical bands can also close, and a mode in it then isn't listed.", "local_modes": [{"r²SCAN_wavenumber_cm⁻¹": 1446, "degeneracy": 1, "lies": "79% above the host's phonon bands", "shares_of_its_kinetic_energy": {"H#1": 0.97}, "moves_for_a_longest_of_1": {"H#1": "-0.64 -0.31 0.71"}, "changes_of_bonds_with_those_moves": {"H#1–Zr#2": -0.86, "H#1–Zr#3": 0.47, "H#1–O#4": 1.02, "H#1–O#5": -0.56, "H#1–O#6": -0.83, "H#1–Zr#8": -0.36}, "isotopes_in_r²SCAN": [{"change": "D in place of H at H#1", "wavenumber_cm⁻¹": 1038, "shift_cm⁻¹": -408.2, "ratio_of_H's_to_D's": 1.393}], "by_method_cm⁻¹": {"r²SCAN": 1446, "HSE06": 1435, "RPBE": 1430}, "methods'_range_as_%_of_their_mean": 1.1}, {"r²SCAN_wavenumber_cm⁻¹": 1346, "degeneracy": 1, "lies": "67% above the host's phonon bands", "shares_of_its_kinetic_energy": {"H#1": 0.97}, "moves_for_a_longest_of_1": {"H#1": "0.17 -0.95 -0.27"}, "changes_of_bonds_with_those_moves": {"H#1–Zr#2": 0.25, "H#1–Zr#3": 0.86, "H#1–O#5": 0.67, "H#1–O#6": -0.57, "H#1–O#7": 0.81, "H#1–Zr#8": -0.14}, "isotopes_in_r²SCAN": [{"change": "D in place of H at H#1", "wavenumber_cm⁻¹": 967, "shift_cm⁻¹": -378.8, "ratio_of_H's_to_D's": 1.392}], "by_method_cm⁻¹": {"r²SCAN": 1346, "HSE06": 1356, "RPBE": 1323}, "methods'_range_as_%_of_their_mean": 2.5}, {"r²SCAN_wavenumber_cm⁻¹": 970, "degeneracy": 1, "lies": "20% above the host's phonon bands", "shares_of_its_kinetic_energy": {"H#1": 0.79, "O#5": 0.09, "O#7": 0.06}, "moves_for_a_longest_of_1": {"H#1": "0.76 -0.04 0.65", "O#5": "-0.05 0.05 0.05", "O#7": "-0.03 -0.06 -0.01"}, "changes_of_bonds_with_those_moves": {"H#1–Zr#2": -0.45, "H#1–Zr#3": 0.22, "H#1–O#5": 0.61, "H#1–O#6": 0.22, "H#1–O#7": -0.66, "H#1–Zr#8": 0.92}, "isotopes_in_r²SCAN": [{"change": "D in place of H at H#1", "no_value": "It then mixes with other modes, or no longer counts as local."}], "by_method_cm⁻¹": {"r²SCAN": 970, "HSE06": 970, "RPBE": 939}, "methods'_range_as_%_of_their_mean": 3.3}], "light_atoms_in_r²SCAN": [{"atom": "H#1", "neighbours_Å": {"Zr#2": 2.005, "Zr#3": 2.008, "O#4": 2.169, "O#5": 2.173, "O#6": 2.196, "O#7": 2.253, "Zr#8": 2.53}, "principal_axes": [{"axis": "0.64 0.29 -0.71", "force_constant_eV/Å²": 7.58, "own_wavenumber_cm⁻¹": 1430, "quartiles_cm⁻¹": [1450, 1450, 1450]}, {"axis": "0.15 -0.96 -0.25", "force_constant_eV/Å²": 6.56, "own_wavenumber_cm⁻¹": 1330, "quartiles_cm⁻¹": [1350, 1350, 1350]}, {"axis": "0.75 -0.05 0.66", "force_constant_eV/Å²": 2.93, "own_wavenumber_cm⁻¹": 889, "quartiles_cm⁻¹": [970, 970, 970]}], "harmonic_zero_point_energy_saved_by_D_meV": 65}], "bonds_by_method_Å": {"mean from H#1 to Zr#2 and Zr#3": {"r²SCAN": 2.006, "HSE06": 2.013, "RPBE": 2.004}}, "host_crystal": {"primitive_cell_Å": ["5.1534 0.0000 -0.0098", "0.0000 5.2249 0.0000", "-0.8617 0.0000 5.2606"], "supercell_matrices": {"72 sites": [[-1, 1, 1], [-1, -1, 1], [1, 0, 2]]}}, "run_times": ["r²SCAN relaxation, force constants and local modes, in VASP, in the small cell (73 atoms): 2,288 s on 16 vCPUs (AMD EPYC).", "HSE06 relaxation and displacements, in VASP, in the small cell (73 atoms): 2,887 s on 32 vCPUs (AMD EPYC).", "PBEsol relaxation and displacements, in VASP, in the small cell (73 atoms): 569 s on 16 vCPUs (AMD EPYC).", "RPBE relaxation and displacements, in VASP, in the small cell (73 atoms): 424 s on 16 vCPUs (AMD EPYC).", "r²SCAN single point at another spin, in VASP, in the small cell (73 atoms): 195 s on 16 vCPUs (AMD EPYC)."]}